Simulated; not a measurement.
{"material": "Pbcn Rh₂S₃(001) on Fd-3m CoAl₂O₄(110)", "family": "junctions of semiconductors and insulators", "design": {"substrate": "CoAl2O4", "film": "Rh2S3", "fit": 1}, "method": "One abrupt interface between two stoichiometric slabs in vacuum, at 0 K, with the film strained to the substrate. Indices are on the axes of each space group's standard setting. Each crystal was relaxed beforehand in r²SCAN+rVV10 in VASP. The learned potential PET-MAD ranked its faces and endings, and with D3 chose the arrangement, and but for magnetic metals and some other magnets set the film's thinning and inner displacements and each slab's far face, which DFT holds as they are. r²SCAN+rVV10 in our DFT code (PAW, 480 eV, dipole correction) relaxed up to 6 Å on each side of the interface, and the same atoms of each slab alone, for up to three pairs of endings. The values are those of the pair with the highest work of separation less the cost of its two cuts, which is the potential's less what the bare slabs gain in DFT. Band edges are those of the unstrained bulk crystals in HSE06, plus any spin–orbit shift from r²SCAN in VASP, lined up by the atoms' potentials in each slab's middle, and followed to the interface along any field there.", "check_against_measurements": {"summary": "The valence offsets were compared with published measurements on 103 pairs, whatever face was measured, and the conduction offsets on 40, many of them derived from measured gaps. They were 0.91 and 0.93 eV off (root mean square). Half of the valence offsets were within 0.38 eV, but 19 missed by over 1 eV, and the worst by 3.9 eV. Sorted afterwards, those with a face that is said to be made neutral by a partly filled plane, or with a warning of a field, did no better than predicting no change, and those with a gap of over 6 eV were about 1.2 eV off. The work and the dipole are unchecked. About a fifth of the library was added after this comparison: most of its magnets, ordered alloys and semimetals, every crystal of over 24 atoms, and those with Pr, Nd or a noble gas.", "properties": {"valence offset": {"bar": "missed, with a mean error in a change of 0.92 eV, against a bar of 0.35 and 1.76 for predicting no change", "least_change_taken_as_resolved": "0.95 eV"}, "conduction offset": {"bar": "missed, with a mean error in a change of 0.70 eV, against a bar of 0.35 and 1.42 for predicting no change", "least_change_taken_as_resolved": "0.95 eV"}}}, "known_limit": "Our DFT code often warns that a k-mesh, which is shifted off Γ, lacks the crystal's symmetry. For 107 bulk crystals with that warning, the HSE06 gaps were within 0.1 eV of VASP's. Its effect on the slabs is untested.", "warnings": ["HSE06 can miss a magnet's gap by over 1 eV. It makes those of iron(III)'s and chromium(III)'s oxides too wide, and those of manganese(II)'s compounds too narrow.", "Nothing tests how far the two crystals would react in time, or whether this interface could be grown. Other faces, endings or oxygen contents can give very different values."], "caution": "Some of these results are doubtful; see the notes after them.", "substrate": {"formula": "CoAl2O4", "space_group": "Fd-3m", "lattice_lengths_A": [8.068, 8.068, 8.068], "face": "(110)", "cells_in_the_ending": 1, "outer_planes_before_relaxing": "AlO, O at 0.3 Å, Co₂Al₂O₄ at 1.6 Å, Al₂O₂ at 2.9 Å (the cut goes through a plane of Al₂O₂, and leaves it partly filled, with AlO)", "on_the_relaxed_bare_face": "each element's outermost atom lies at a depth of 0.0 Å for O, 0.5 Å for Al and 1.4 Å for Co", "space_group_note": "The group is that without the spins. The cell was relaxed in a magnetic order of lower symmetry.", "hse06_gap_eV": 5.09, "r2scan_rvv10_gap_without_spin_orbit_coupling_eV": 2.26, "spin_orbit_coupling_included": false, "bare_ionisation_energy_eV": 7.23, "bare_electron_affinity_eV": 2.14}, "film": {"formula": "Rh2S3", "space_group": "Pbcn", "lattice_lengths_A": [8.486, 5.989, 6.145], "face": "(001)", "cells_in_the_ending": 1, "outer_planes_before_relaxing": "S, S₂ at 0.9 Å, Rh₂ at 1.3 Å, Rh₂ at 1.7 Å (the cut goes through a plane of S₂, and leaves it partly filled, with S)", "on_the_relaxed_bare_face": "each element's outermost atom lies at a depth of 0.0 Å for S and 1.3 Å for Rh", "note": "The lattice lengths are the unstrained crystal's, and the bare levels the strained film's.", "hse06_gap_eV": 1.14, "r2scan_rvv10_gap_without_spin_orbit_coupling_eV": 0.46, "spin_orbit_coupling_included": true, "bare_ionisation_energy_eV": 6.41, "bare_electron_affinity_eV": 5.27}, "fit": "1 cell of Rh₂S₃(001) on 1 of CoAl₂O₄(110), with [010] along [1-10], in 46.0 Å² and 178 atoms; the film is strained by −4.8% and −4.9% in the plane and +4.4% along its normal", "values": {"valence_offset_eV": 0.92, "conduction_offset_eV": -3.03, "work_of_separation_J_per_m2": 1.72, "shortest_distance_across_A": 2.01, "interface_dipole_eV": 0.1, "alignment": "straddling (type I), with the lower conduction edge in Rh₂S₃ and the higher valence edge in Rh₂S₃"}, "standard_errors": {"valence_offset_eV": 0.08, "conduction_offset_eV": 0.08, "interface_dipole_eV": 0.08}, "definitions": {"valence_offset_eV": "The film's valence edge less the substrate's.", "conduction_offset_eV": "The film's conduction edge less the substrate's.", "work_of_separation_J_per_m2": "The energy to part the interface into two relaxed slabs, with the film still strained.", "shortest_distance_across_A": "The shortest distance between an atom of the substrate and one of the film.", "interface_dipole_eV": "How far joining raises the film's levels against the substrate's, from where a common vacuum level puts them.", "standard_errors": "Rough allowances for tied endings, a field in a slab, charge in r²SCAN's bands or a semimetal's gap on the k-mesh. They aren't statistical, and leave out the method's own error."}, "search": ["the learned potential PET-MAD, with D3's dispersion, relaxed 32 placings, and has a work of separation of 1.45 J/m² for this one", "CoAl₂O₄ ends, before relaxing and in one cell of its face, in AlO, O at 0.3 Å, Co₂Al₂O₄ at 1.6 Å, Al₂O₂ at 2.9 Å (the cut goes through a plane of Al₂O₂, and leaves it partly filled, with AlO)", "Rh₂S₃ ends, before relaxing and in one cell of its face, in S, S₂ at 0.9 Å, Rh₂ at 1.3 Å, Rh₂ at 1.7 Å (the cut goes through a plane of S₂, and leaves it partly filled, with S)", "the potential has no spin, and was given Zn in place of Co"], "other_endings": [], "bonding": "shortest distance across 2.01 Å (Rh–O, the film's atom first); contacts within 1.17 times their covalent radii and 0.7 Å of both atoms' shortest: Rh–O 6.5 per nm² at 2.01–2.24 Å, S–Co 4.3 per nm² at 2.43–2.46 Å, S–Al 4.3 per nm² at 2.50–2.54 Å", "magnetism": ["bulk CoAl₂O₄ is antiferromagnetic, with 2.6 µB on Co, which came lowest from 2 collinear starts in VASP's r²SCAN before it was relaxed, by 16 meV for each magnetic atom; longer and non-collinear orders weren't tried, and the real crystal's may differ", "in our DFT code's spheres, which differ from VASP's, its magnetic atoms nearest the interface have 2.4 µB on Co, against 2.4 µB on Co at the bare face; inside the slab they have 2.4 µB on Co", "CoAl₂O₄'s cells are counted as magnetic ones, and its slab's moments needn't cancel", "with spins started as in the bulk, the joined cell has 0.1 µB, and its parts 0.0"], "moments_of_the_structures_atoms_bohr_magnetons": [0.06, 0.0, -0.01, 2.44, -2.33, 0.0, 0.0, -0.06, 0.06, 0.06, -0.06, -0.05, 0.04, 0.0, -0.0, 0.04, -0.06, 2.42, -2.4, -0.0, -0.0, -0.06, 0.06, 0.06, -0.06, -0.06, 0.05, 0.0, -0.0, 0.06, -0.06, 2.42, -2.42, 0.0, 0.0, -0.06, 0.06, 0.06, -0.06, -0.06, 0.06, -0.0, -0.0, 0.06, -0.06, 2.42, -2.42, 0.0, 0.0, -0.06, 0.06, 0.06, -0.06, -0.06, 0.06, 0.0, -0.0, 0.06, -0.06, 2.42, -2.42, 0.0, 0.0, -0.06, 0.06, 0.06, -0.06, -0.06, 0.06, -0.0, 0.0, 0.06, -0.06, 2.43, -2.42, -0.0, -0.0, -0.06, 0.06, 0.06, -0.06, -0.06, 0.04, 0.0, 0.0, 0.05, -0.05, 2.35, -2.43, 0.0, 0.0, -0.05, 0.09, 0.09, -0.05, -0.0, -0.0, 0.0, 0.0, -0.0, -0.0, -0.0, -0.0, -0.0, -0.0, -0.0, -0.0, 0.0, -0.0, -0.0, -0.0, -0.0, -0.0, -0.0, -0.0, -0.0, -0.0, -0.0, 0.0, -0.0, 0.0, 0.0, -0.0, 0.0, -0.0, -0.0, 0.0, -0.0, -0.0, 0.0, -0.0, -0.0, -0.0, -0.0, 0.0, -0.0, 0.0, -0.0, 0.0, -0.0, 0.0, -0.0, 0.0, 0.0, -0.0, -0.0, -0.0, 0.0, -0.0, -0.0, -0.0, -0.0, -0.0, -0.0, 0.0, 0.0, -0.0, 0.0, -0.0, -0.0, 0.0, -0.0, 0.0, -0.0, 0.0, 0.0, -0.0, -0.0, 0.0, -0.01, 0.0, 0.0, -0.0, -0.01, 0.0, 0.02, -0.02, -0.0], "structure": {"cell_A": [[5.705, 0.0, 0.0], [0.0, 8.068, 0.0], [0.0, 0.0, 60.48]], "symbols": "O Al O Co Co Al Al O O O O O O Al Al O O Co Co Al Al O O O O O O Al Al O O Co Co Al Al O O O O O O Al Al O O Co Co Al Al O O O O O O Al Al O O Co Co Al Al O O O O O O Al Al O O Co Co Al Al O O O O O O Al Al O O Co Co Al Al O O O O O Al O S S S Rh Rh Rh Rh S S S S S S Rh Rh Rh Rh S S S S S S Rh Rh Rh Rh S S S S S S Rh Rh Rh Rh S S S S S S Rh Rh Rh Rh S S S S S S Rh Rh Rh Rh S S S S S S Rh Rh Rh Rh S S S S S S Rh Rh Rh Rh S S S", "substrate_atoms": 98, "positions_from_the_learned_potential_A": [[2.86, 3.46, 7.21], [2.85, 5.05, 7.73], [2.85, 6.87, 7.69], [2.85, 2.07, 8.51], [5.7, 4.15, 9.09], [1.57, 7.18, 9.03], [4.14, 7.18, 9.03], [4.18, 5.24, 8.96], [4.33, 0.87, 8.96], [1.37, 0.87, 8.96], [1.53, 5.24, 8.96], [2.85, 6.91, 10.31], [0.0, 7.14, 10.02], [0.0, 1.06, 10.16], [2.85, 5.02, 10.43], [2.85, 3.17, 10.46], [5.7, 2.91, 10.46], [0.0, 6.1, 11.73], [2.85, 0.09, 11.81], [4.26, 2.99, 11.74], [1.44, 2.99, 11.74], [1.24, 1.12, 11.74], [1.56, 4.93, 11.77], [4.14, 4.93, 11.77], [4.46, 1.12, 11.74], [0.0, 2.91, 13.0], [2.85, 3.14, 13.0], [2.85, 5.04, 13.17], [0.0, 1.01, 13.17], [0.0, 7.18, 13.33], [2.85, 6.94, 13.33], [2.85, 2.02, 14.59], [0.0, 4.03, 14.59], [1.43, 7.06, 14.59], [4.28, 7.06, 14.59], [4.12, 5.16, 14.59], [4.44, 0.89, 14.59], [1.26, 0.89, 14.59], [1.59, 5.16, 14.59], [2.85, 6.94, 15.86], [0.0, 7.18, 15.86], [0.0, 1.01, 16.02], [2.85, 5.04, 16.02], [2.85, 3.14, 16.18], [0.0, 2.91, 16.18], [0.0, 6.05, 17.45], [2.85, 8.07, 17.45], [4.28, 3.03, 17.45], [1.43, 3.03, 17.45], [1.26, 1.12, 17.45], [1.59, 4.93, 17.45], [4.12, 4.93, 17.45], [4.44, 1.12, 17.45], [0.0, 2.91, 18.71], [2.85, 3.14, 18.71], [2.85, 5.04, 18.87], [0.0, 1.01, 18.87], [0.0, 7.18, 19.04], [2.85, 6.94, 19.04], [2.85, 2.02, 20.3], [0.0, 4.03, 20.3], [1.43, 7.06, 20.3], [4.28, 7.06, 20.3], [4.12, 5.16, 20.3], [4.44, 0.89, 20.3], [1.26, 0.89, 20.3], [1.59, 5.16, 20.3], [2.85, 6.94, 21.56], [0.0, 7.18, 21.56], [0.0, 1.01, 21.72], [2.85, 5.04, 21.72], [2.85, 3.14, 21.89], [0.0, 2.91, 21.89], [0.0, 6.04, 23.14], [2.85, 0.05, 23.12], [4.28, 3.01, 23.16], [1.42, 3.02, 23.16], [1.26, 1.14, 23.13], [1.58, 4.92, 23.13], [4.12, 4.92, 23.12], [4.45, 1.13, 23.12], [5.7, 2.95, 24.45], [2.86, 3.14, 24.47], [2.86, 5.02, 24.49], [0.0, 1.06, 24.62], [0.0, 7.13, 24.75], [2.84, 6.89, 24.65], [2.86, 1.91, 26.12], [0.0, 3.89, 26.18], [1.45, 7.18, 25.89], [4.24, 7.18, 25.87], [4.18, 5.18, 25.91], [4.37, 0.87, 25.81], [1.33, 0.88, 25.83], [1.55, 5.12, 25.96], [2.84, 6.99, 27.18], [2.87, 5.24, 27.1], [3.28, 4.24, 28.36], [2.93, 3.22, 53.27], [5.7, 5.36, 52.62], [2.87, 7.03, 52.64], [2.06, 1.18, 51.93], [4.85, 3.26, 51.94], [4.91, 7.27, 51.6], [2.06, 4.98, 51.69], [1.19, 2.99, 50.96], [4.14, 1.31, 51.07], [3.81, 4.21, 50.21], [0.98, 0.09, 50.31], [4.18, 6.99, 49.39], [1.33, 5.42, 49.42], [2.12, 3.31, 48.81], [4.97, 1.02, 48.84], [5.0, 5.06, 48.47], [2.13, 7.35, 48.48], [2.93, 1.38, 47.89], [0.07, 2.96, 47.88], [3.27, 4.19, 47.06], [0.41, 0.16, 47.06], [0.11, 5.41, 46.22], [2.96, 7.01, 46.22], [2.15, 1.04, 45.65], [5.01, 3.31, 45.65], [5.0, 7.34, 45.26], [2.14, 5.08, 45.26], [1.34, 2.97, 44.69], [4.19, 1.38, 44.69], [3.88, 4.2, 43.85], [1.03, 0.16, 43.85], [4.19, 7.01, 43.01], [1.34, 5.41, 43.01], [2.15, 3.31, 42.44], [5.0, 1.04, 42.44], [5.01, 5.08, 42.05], [2.15, 7.34, 42.05], [2.96, 1.38, 41.48], [0.11, 2.97, 41.48], [3.27, 4.19, 40.64], [0.41, 0.16, 40.64], [0.11, 5.41, 39.81], [2.96, 7.01, 39.8], [2.15, 1.04, 39.23], [5.01, 3.31, 39.24], [5.0, 7.34, 38.85], [2.14, 5.08, 38.85], [1.34, 2.97, 38.28], [4.19, 1.38, 38.28], [3.88, 4.2, 37.44], [1.03, 0.16, 37.43], [4.19, 7.01, 36.6], [1.34, 5.41, 36.6], [2.15, 3.31, 36.03], [5.0, 1.04, 36.03], [5.01, 5.08, 35.64], [2.15, 7.34, 35.64], [2.96, 1.38, 35.07], [0.11, 2.97, 35.07], [3.27, 4.19, 34.23], [0.41, 0.16, 34.23], [0.08, 5.42, 33.41], [2.93, 7.01, 33.41], [2.14, 1.03, 32.8], [5.0, 3.31, 32.83], [4.96, 7.37, 32.47], [2.13, 5.08, 32.47], [1.32, 2.96, 31.88], [4.18, 1.4, 31.84], [3.87, 4.17, 31.07], [0.97, 0.19, 31.02], [4.05, 7.07, 30.29], [1.28, 5.46, 30.27], [2.11, 3.36, 29.74], [4.93, 0.98, 29.58], [4.94, 5.17, 29.36], [2.04, 7.4, 29.25], [2.89, 1.46, 28.65], [0.13, 3.1, 28.52], [0.01, 7.16, 27.92]], "relaxed_positions_A": [[2.86, 3.46, 7.21], [2.85, 5.05, 7.73], [2.85, 6.87, 7.69], [2.85, 2.07, 8.51], [5.7, 4.15, 9.09], [1.57, 7.18, 9.03], [4.14, 7.18, 9.03], [4.18, 5.24, 8.96], [4.33, 0.87, 8.96], [1.37, 0.87, 8.96], [1.53, 5.24, 8.96], [2.85, 6.91, 10.31], [0.0, 7.14, 10.02], [0.0, 1.06, 10.16], [2.85, 5.02, 10.43], [2.85, 3.17, 10.46], [5.7, 2.91, 10.46], [0.0, 6.1, 11.73], [2.85, 0.09, 11.81], [4.26, 2.99, 11.74], [1.44, 2.99, 11.74], [1.24, 1.12, 11.74], [1.56, 4.93, 11.77], [4.14, 4.93, 11.77], [4.46, 1.12, 11.74], [0.0, 2.91, 13.0], [2.85, 3.14, 13.0], [2.85, 5.04, 13.17], [0.0, 1.01, 13.17], [0.0, 7.18, 13.33], [2.85, 6.94, 13.33], [2.85, 2.02, 14.59], [0.0, 4.03, 14.59], [1.43, 7.06, 14.59], [4.28, 7.06, 14.59], [4.12, 5.16, 14.59], [4.44, 0.89, 14.59], [1.26, 0.89, 14.59], [1.59, 5.16, 14.59], [2.85, 6.94, 15.86], [0.0, 7.18, 15.86], [0.0, 1.01, 16.02], [2.85, 5.04, 16.02], [2.85, 3.14, 16.18], [0.0, 2.91, 16.18], [0.0, 6.05, 17.45], [2.85, 8.07, 17.45], [4.28, 3.03, 17.45], [1.43, 3.03, 17.45], [1.26, 1.12, 17.45], [1.59, 4.93, 17.45], [4.12, 4.93, 17.45], [4.44, 1.12, 17.45], [0.0, 2.91, 18.71], [2.85, 3.14, 18.71], [2.85, 5.04, 18.87], [0.0, 1.01, 18.87], [0.0, 7.18, 19.04], [2.85, 6.94, 19.04], [2.85, 2.02, 20.3], [0.0, 4.03, 20.3], [1.43, 7.06, 20.3], [4.28, 7.06, 20.3], [4.12, 5.16, 20.3], [4.44, 0.89, 20.3], [1.26, 0.89, 20.3], [1.59, 5.16, 20.3], [2.85, 6.94, 21.56], [0.0, 7.18, 21.56], [0.0, 1.01, 21.72], [2.85, 5.04, 21.72], [2.85, 3.14, 21.89], [0.0, 2.91, 21.89], [-0.0, 6.04, 23.15], [2.85, 0.05, 23.13], [4.28, 3.01, 23.17], [1.43, 3.01, 23.17], [1.25, 1.14, 23.13], [1.58, 4.91, 23.13], [4.12, 4.91, 23.12], [4.45, 1.14, 23.12], [5.7, 2.96, 24.46], [2.85, 3.13, 24.48], [2.86, 5.01, 24.49], [0.0, 1.07, 24.62], [0.0, 7.15, 24.76], [2.83, 6.88, 24.66], [2.85, 1.94, 26.21], [-0.0, 3.9, 26.2], [1.46, 7.17, 25.89], [4.23, 7.17, 25.87], [4.18, 5.18, 25.9], [4.35, 0.88, 25.81], [1.35, 0.88, 25.83], [1.54, 5.13, 25.96], [2.85, 6.97, 27.19], [2.87, 5.22, 27.1], [3.3, 4.23, 28.36], [2.92, 3.23, 53.3], [5.69, 5.36, 52.65], [2.86, 7.04, 52.67], [2.05, 1.18, 51.96], [4.84, 3.26, 51.97], [4.9, 7.27, 51.63], [2.05, 4.98, 51.72], [1.18, 3.0, 50.99], [4.12, 1.31, 51.1], [3.8, 4.21, 50.24], [0.97, 0.09, 50.34], [4.17, 7.0, 49.42], [1.32, 5.43, 49.45], [2.1, 3.32, 48.84], [4.96, 1.02, 48.87], [4.99, 5.07, 48.5], [2.12, 7.35, 48.51], [2.92, 1.38, 47.92], [0.06, 2.96, 47.91], [3.26, 4.2, 47.08], [0.4, 0.17, 47.09], [0.09, 5.42, 46.25], [2.95, 7.01, 46.25], [2.14, 1.05, 45.68], [4.99, 3.31, 45.68], [4.99, 7.35, 45.29], [2.13, 5.08, 45.29], [1.33, 2.98, 44.72], [4.18, 1.38, 44.72], [3.87, 4.2, 43.88], [1.02, 0.16, 43.88], [4.18, 7.01, 43.04], [1.33, 5.42, 43.04], [2.13, 3.31, 42.47], [4.98, 1.05, 42.47], [4.99, 5.08, 42.08], [2.14, 7.35, 42.08], [2.95, 1.38, 41.51], [0.09, 2.98, 41.51], [3.26, 4.2, 40.67], [0.4, 0.17, 40.67], [0.09, 5.42, 39.84], [2.95, 7.01, 39.83], [2.14, 1.05, 39.26], [4.99, 3.31, 39.27], [4.99, 7.35, 38.88], [2.13, 5.08, 38.88], [1.33, 2.98, 38.31], [4.18, 1.38, 38.31], [3.87, 4.2, 37.47], [1.02, 0.16, 37.46], [4.18, 7.01, 36.63], [1.33, 5.42, 36.63], [2.13, 3.31, 36.06], [4.98, 1.05, 36.06], [4.99, 5.08, 35.67], [2.14, 7.35, 35.67], [2.95, 1.38, 35.1], [0.09, 2.98, 35.1], [3.26, 4.2, 34.26], [0.4, 0.17, 34.26], [0.08, 5.43, 33.43], [2.93, 7.01, 33.43], [2.13, 1.03, 32.81], [4.99, 3.31, 32.85], [4.96, 7.37, 32.48], [2.12, 5.08, 32.49], [1.31, 2.97, 31.88], [4.19, 1.4, 31.85], [3.87, 4.17, 31.08], [0.99, 0.18, 31.01], [4.06, 7.06, 30.29], [1.29, 5.46, 30.27], [2.11, 3.38, 29.74], [4.93, 0.97, 29.59], [4.95, 5.17, 29.36], [2.07, 7.38, 29.25], [2.89, 1.46, 28.62], [0.14, 3.09, 28.48], [0.0, 7.18, 27.93]], "largest_force_eV_per_A": 0.028}, "notes_on_the_results": {"warnings": ["The slab of CoAl₂O₄ carries a field, by which its levels are put 0.49 eV higher at the interface than in its middle. The values are less sure for that.", "Alone, the slab of CoAl₂O₄ has states deep in its gap, as a face that isn't fully reconstructed does. Its bare levels, the dipole and the work may therefore be far from a real surface's, and so may the line-up where the crystals hardly bond.", "Alone, the slab of Rh₂S₃ has states deep in its gap, as a face that isn't fully reconstructed does. Its bare levels, the dipole and the work may therefore be far from a real surface's, and so may the line-up where the crystals hardly bond.", "The joined cell has next to no gap in r²SCAN, so the offsets depend on how the states there are filled.", "The joined cell has rearranged, moving an atom of O in CoAl₂O₄ by 1.4 Å, and another search could end elsewhere.", "The crystals have begun to react or mix, and the values include that. These atoms have lost at least half of their shortest bonds to their own crystal, and are bonded to the other: 1 O of CoAl₂O₄ (from Co to Rh)."]}, "run_times": ["structure search with the learned potential PET-MAD and D3 (178 atoms): 500 s on 16 vCPUs (AMD EPYC).", "r²SCAN+rVV10 potentials and edges of a bulk crystal in our DFT code, 2 runs (14 to 20 atoms): 7 to 10 s each on 16 vCPUs (AMD EPYC).", "HSE06 band edges of a bulk crystal in our DFT code (14 atoms): 35 s on 16 vCPUs (AMD EPYC).", "HSE06 band edges of a bulk crystal in our DFT code (20 atoms): 10 s on 60 vCPUs (AMD EPYC).", "r²SCAN+rVV10 relaxation of a slab in our DFT code, 3 runs (80 to 178 atoms): 124 to 1,945 s each on 16 vCPUs (AMD EPYC, Intel Xeon).", "r²SCAN+rVV10 single point of a slab in our DFT code (178 atoms): 549 s on 60 vCPUs (Intel Xeon).", "r²SCAN+rVV10 single point of a slab in our DFT code, 2 runs (80 to 98 atoms): 101 to 140 s each on 16 vCPUs (AMD EPYC, Intel Xeon)."]}